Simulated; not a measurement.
{"material": "I4₁md NbP(103) on R-3m YOF(0001)", "family": "metals on semiconductors and insulators", "design": {"substrate": "YOF", "film": "NbP", "fit": 1}, "method": "One abrupt interface between two stoichiometric slabs in vacuum, at 0 K, with the film strained to the substrate. Each crystal was relaxed beforehand in r²SCAN+rVV10 in VASP. The learned potential PET-MAD ranked its faces and endings, and with D3 chose the arrangement, and but for a ferromagnet set the film's thinning and inner displacements and each slab's far face, which DFT holds as they are. r²SCAN+rVV10 in our DFT code (PAW, 480 eV, dipole correction) relaxed up to 6 Å on each side of the interface, and the same atoms of each slab alone, for up to three pairs of endings. The values are those of the pair with the highest work of separation less what its two cuts cost in the potential. Band edges are those of the unstrained bulk crystals in HSE06, plus any spin–orbit shift from r²SCAN in VASP, lined up by the atoms' potentials in each slab's middle, and followed to the interface along any field there.", "check_against_measurements": {"summary": "The barriers were compared with published measurements on 249 pairs, whatever face was measured and with a pair's two barriers related by its measured gap, and were 0.45 eV off for electrons and 0.53 for holes (root mean square), with the largest misses on wide gaps. Their differences between two substrates under one metal beat predicting none, though for electrons only narrowly without the gaps of over 5 eV, but those between two metals on one substrate didn't: they were 0.44 eV off against 0.38, though 70% of those measured at 0.2 eV or more had the right sign. The works were compared with those of 62 pairs, mostly from liquid drops on ceramics or glass and then raised by 28% (the median by which the solid metals' calculated surface energies exceed their liquids' measured surface tensions), and were 0.76 J/m² too high on average, most of all on nitrides, SiC and diamond, and their differences were worse than predicting none (1.04 against 0.54 J/m²). The dipole is unchecked. Where two metals' barriers were calculated to differ by 0.65 eV or more, the measured difference was typically a third of that, so a ranking of metals is the calculation's, and may not hold in real contacts. The 25 electron barriers that were calculated at 0.6 eV or less, with 1.5 eV or more for holes, were 0.5 eV too low on average. About a fifth of the library was added after this comparison: most of its magnets, ordered alloys and semimetals, every crystal of over 24 atoms, and those with Pr, Nd or a noble gas. Eleven electron barriers with those metals, seven of them Cr's, were then 0.77 eV off, or 0.43 without Cr on BN, which was 2.2 eV too low. Three more were stopped unfinished.", "properties": {"electron barrier": {"bar": "missed, with an error in a change of substrate of 0.63 eV, against a bar of 0.40 and 1.31 for predicting no change", "least_change_taken_as_resolved": "0.65 eV"}, "hole barrier": {"bar": "missed, with an error in a change of substrate of 0.80 eV, against a bar of 0.40 and 1.71 for predicting no change", "least_change_taken_as_resolved": "0.8 eV"}}, "failed": {"a barrier's change between two metals on one substrate": "an error of 0.44 eV, against a bar of 0.40 and 0.38 for predicting no change", "work of separation": "an error in a change of 1.04 J/m², against a bar of 0.45 and 0.54 for predicting no change"}}, "known_limit": "Against measurements of liquid metals on crystals with a gap, this method's works of separation did worse than predicting no change. They are those of ideal, clean faces, and can be many times the measured ones, above all on diamond, SiC and nitrides. Our DFT code often warns that a k-mesh, which is shifted off Γ, lacks the crystal's symmetry. For 107 bulk crystals with that warning, the HSE06 gaps were within 0.1 eV of VASP's. Its effect on the slabs is untested.", "warnings": ["Nothing tests whether the two crystals would react, or whether this interface could be grown. Other faces, endings or oxygen contents can give very different values."], "caution": "Some of these results are doubtful; see the notes after them.", "substrate": {"formula": "YOF", "space_group": "R-3m", "lattice_lengths_A": [3.786, 3.786, 18.832], "face": "(0001)", "cells_in_the_ending": 1, "outer_planes_before_relaxing": "F, Y at 1.0 Å, O at 1.6 Å", "hse06_gap_eV": 6.66, "spin_orbit_coupling_included": true, "bare_ionisation_energy_eV": 7.53, "bare_electron_affinity_eV": 0.87}, "film": {"formula": "NbP", "space_group": "I4_1md", "lattice_lengths_A": [3.334, 3.334, 11.399], "face": "(103)", "cells_in_the_ending": 1, "outer_planes_before_relaxing": "P, NbP at 0.6 Å, Nb at 1.3 Å, P at 2.5 Å", "bare_work_function_eV": 5.0}, "fit": "3 cells of NbP(103) on 6 of YOF(0001), with [31-1] along [1-210], in 74.5 Å² and 168 atoms; the film is strained by +1.0% and −2.8% in the plane and +0.6% along its normal", "values": {"electron_barrier_eV": 2.87, "hole_barrier_eV": 3.79, "work_of_separation_J_per_m2": 0.49, "shortest_distance_across_A": 2.12, "interface_dipole_eV": 1.26}, "standard_errors": {}, "definitions": {"electron_barrier_eV": "The substrate's conduction edge less the Fermi level.", "hole_barrier_eV": "The Fermi level less the substrate's valence edge.", "work_of_separation_J_per_m2": "The energy to part the interface into two relaxed slabs, with the film still strained.", "shortest_distance_across_A": "The shortest distance between an atom of the substrate and one of the film.", "interface_dipole_eV": "How far joining raises the film's levels against the substrate's, from where a common vacuum level puts them."}, "search": ["the learned potential PET-MAD, with D3's dispersion, relaxed 32 placings, and has a work of separation of 0.70 J/m² for this one", "YOF ends, before relaxing and in one cell of its face, in F, Y at 1.0 Å, O at 1.6 Å", "NbP ends, before relaxing and in one cell of its face, in P, NbP at 0.6 Å, Nb at 1.3 Å, P at 2.5 Å"], "other_endings": [], "bonding": "shortest distance across 2.12 Å (Nb–F, the film's atom first); contacts within 1.17 times their covalent radii and 0.7 Å of both atoms' shortest: Nb–F 4.0 per nm² at 2.12–2.39 Å, P–Y 4.0 per nm² at 3.06–3.42 Å", "structure": {"cell_A": [[-7.572, 0.0, 0.0], [1.893, -9.836, 0.0], [0.0, 0.0, 44.8]], "symbols": "F Y O O Y F F Y O O Y F F Y O O Y F F Y O O Y F F Y O O Y F F Y O O Y F F Y O O Y F F Y O O Y F F Y O O Y F F Y O O Y F F Y O O Y F F Y O O Y F F Y O O Y F F Y O O Y F F Y O O Y F F Y O O Y F F Y O O Y F F Y O O Y F Nb Nb P P Nb Nb P P Nb Nb P P Nb Nb P P Nb Nb P P Nb Nb P P Nb Nb P P Nb Nb P P Nb Nb P P Nb Nb P P Nb Nb P P Nb Nb P P Nb Nb P P Nb Nb P P Nb Nb P P", "substrate_atoms": 108, "positions_from_the_learned_potential_A": [[-1.89, -5.46, 7.12], [-3.79, -4.37, 8.19], [-3.78, -6.56, 8.76], [-3.79, -4.37, 10.44], [-5.68, -3.28, 11.01], [-1.89, -5.46, 12.06], [-1.89, -3.28, 13.42], [-1.89, -5.46, 14.47], [-3.79, -4.37, 15.02], [-1.89, -5.46, 16.74], [-3.79, -4.37, 17.3], [-3.79, -6.56, 18.34], [-3.8, -4.34, 19.74], [-5.7, -3.29, 20.77], [-1.9, -5.44, 21.27], [-1.89, -3.23, 23.0], [-1.92, -5.43, 23.5], [-3.8, -4.37, 24.49], [-3.78, -2.18, 7.12], [-5.68, -1.09, 8.19], [-5.68, -3.28, 8.76], [-5.68, -1.09, 10.44], [1.89, -9.84, 11.01], [-3.79, -2.19, 12.06], [-3.79, -0.0, 13.42], [-3.79, -2.19, 14.47], [-5.68, -1.09, 15.02], [-3.79, -2.19, 16.74], [-5.68, -1.09, 17.3], [-5.68, -3.28, 18.34], [-5.67, -1.1, 19.73], [-0.02, -0.02, 20.72], [-3.85, -2.17, 21.41], [-1.84, -9.76, 23.11], [-3.84, -2.2, 23.62], [-5.66, -1.06, 24.53], [-5.68, -5.46, 7.12], [0.0, -4.37, 8.19], [0.0, -6.56, 8.76], [0.0, -4.37, 10.44], [-1.89, -3.28, 11.01], [-5.68, -5.46, 12.06], [-5.68, -3.28, 13.42], [-5.68, -5.46, 14.47], [0.0, -4.37, 15.02], [-5.68, -5.46, 16.74], [-0.0, -4.37, 17.3], [0.0, -6.56, 18.34], [0.02, -4.37, 19.75], [-1.91, -3.26, 20.75], [-5.61, -5.5, 21.34], [-5.82, -3.35, 23.11], [-5.57, -5.54, 23.57], [-1.1, -4.34, 25.24], [0.0, -2.18, 7.12], [-1.89, -1.09, 8.19], [-1.89, -3.28, 8.76], [-1.89, -1.09, 10.44], [-1.89, -9.84, 11.01], [0.0, -2.19, 12.06], [-0.0, -0.0, 13.42], [0.0, -2.19, 14.47], [-1.89, -1.09, 15.02], [-0.0, -2.19, 16.74], [-1.89, -1.09, 17.3], [-1.89, -3.28, 18.34], [-1.93, -1.09, 19.76], [-1.89, -9.83, 20.78], [-0.0, -2.18, 21.31], [-0.07, -0.06, 23.03], [-0.04, -2.17, 23.61], [-2.01, -1.2, 24.97], [0.0, -8.74, 7.12], [-1.89, -7.65, 8.19], [-1.89, -9.84, 8.76], [-1.89, -7.65, 10.44], [-3.79, -6.56, 11.01], [0.0, -8.74, 12.06], [-0.0, -6.56, 13.42], [-0.0, -8.74, 14.47], [-1.89, -7.65, 15.02], [-0.0, -8.74, 16.74], [-1.89, -7.65, 17.3], [-1.89, -9.84, 18.34], [-1.89, -7.67, 19.75], [-3.76, -6.58, 20.72], [0.01, -8.71, 21.33], [0.0, -6.45, 23.03], [0.05, -8.68, 23.57], [-1.18, -7.51, 25.16], [-3.78, -8.74, 7.12], [-5.68, -7.65, 8.19], [-5.68, -9.84, 8.76], [-5.68, -7.65, 10.44], [-0.0, -6.56, 11.01], [-3.79, -8.74, 12.06], [-3.79, -6.56, 13.42], [-3.79, -8.74, 14.47], [-5.68, -7.65, 15.02], [-3.79, -8.74, 16.74], [-5.68, -7.65, 17.3], [-5.68, -9.84, 18.34], [-5.67, -7.65, 19.73], [0.02, -6.53, 20.74], [-3.81, -8.8, 21.34], [-3.65, -6.66, 23.05], [-3.85, -8.84, 23.55], [-5.6, -7.66, 24.41], [-5.73, -8.87, 37.62], [-1.31, -9.53, 37.16], [-4.22, -6.87, 37.68], [0.04, -7.54, 36.71], [-3.73, -8.44, 35.58], [0.78, -9.09, 34.81], [-1.69, -9.7, 34.79], [-5.34, -7.07, 34.18], [-1.6, -7.96, 32.94], [-4.69, -8.63, 32.29], [0.45, -9.23, 32.3], [-4.52, -0.05, 31.64], [0.51, -7.5, 30.43], [-2.57, -8.17, 29.77], [-5.01, -8.77, 29.81], [-0.52, -9.42, 29.07], [-4.96, -7.04, 27.95], [-0.54, -7.65, 27.24], [-2.95, -8.34, 27.27], [1.45, -8.98, 26.78], [-6.99, -2.31, 37.62], [-2.57, -2.97, 37.16], [-5.48, -0.31, 37.68], [-1.22, -0.98, 36.71], [-4.99, -1.88, 35.58], [-0.48, -2.53, 34.81], [-2.95, -3.14, 34.79], [-6.61, -0.51, 34.18], [-2.86, -1.4, 32.94], [-5.95, -2.07, 32.29], [-0.81, -2.67, 32.3], [-3.89, -3.33, 31.65], [-0.76, -0.94, 30.42], [-3.84, -1.61, 29.76], [-6.27, -2.2, 29.8], [-1.78, -2.86, 29.12], [-6.24, -0.47, 27.93], [-1.76, -1.17, 27.22], [-4.19, -1.78, 27.25], [0.3, -2.41, 26.72], [-6.36, -5.59, 37.62], [-1.94, -6.25, 37.16], [-4.85, -3.59, 37.68], [-0.59, -4.26, 36.71], [-4.36, -5.16, 35.58], [0.15, -5.81, 34.81], [-2.32, -6.42, 34.79], [-5.97, -3.79, 34.18], [-2.23, -4.68, 32.94], [-5.32, -5.35, 32.29], [-0.18, -5.95, 32.3], [-3.26, -6.62, 31.65], [-0.11, -4.22, 30.42], [-3.2, -4.9, 29.79], [-5.63, -5.49, 29.81], [-1.14, -6.16, 29.13], [-5.57, -3.77, 27.93], [-1.1, -4.43, 27.32], [-3.51, -5.06, 27.3], [0.97, -5.69, 26.64]], "relaxed_positions_A": [[-1.89, -5.46, 7.12], [-3.79, -4.37, 8.19], [-3.78, -6.56, 8.76], [-3.79, -4.37, 10.44], [-5.68, -3.28, 11.01], [-1.89, -5.46, 12.06], [-1.89, -3.28, 13.42], [-1.89, -5.46, 14.47], [-3.79, -4.37, 15.02], [-1.89, -5.46, 16.74], [-3.79, -4.37, 17.3], [-3.79, -6.56, 18.34], [-3.8, -4.34, 19.7], [-5.71, -3.28, 20.79], [-1.9, -5.44, 21.25], [-1.89, -3.23, 22.96], [-1.91, -5.45, 23.51], [-3.8, -4.36, 24.43], [-3.78, -2.18, 7.12], [-5.68, -1.09, 8.19], [-5.68, -3.28, 8.76], [-5.68, -1.09, 10.44], [1.89, -9.84, 11.01], [-3.79, -2.19, 12.06], [-3.79, 0.0, 13.42], [-3.79, -2.19, 14.47], [-5.68, -1.09, 15.02], [-3.79, -2.19, 16.74], [-5.68, -1.09, 17.3], [-5.68, -3.28, 18.34], [-5.66, -1.1, 19.7], [-0.02, -0.02, 20.74], [-3.85, -2.17, 21.4], [-1.84, -9.76, 23.07], [-3.83, -2.2, 23.63], [-5.65, -1.07, 24.49], [-5.68, -5.46, 7.12], [0.0, -4.37, 8.19], [0.0, -6.56, 8.76], [0.0, -4.37, 10.44], [-1.89, -3.28, 11.01], [-5.68, -5.46, 12.06], [-5.68, -3.28, 13.42], [-5.68, -5.46, 14.47], [0.0, -4.37, 15.02], [-5.68, -5.46, 16.74], [0.0, -4.37, 17.3], [0.0, -6.56, 18.34], [0.02, -4.38, 19.71], [-1.91, -3.26, 20.75], [-5.6, -5.49, 21.32], [-5.83, -3.35, 23.09], [-5.57, -5.53, 23.57], [-1.07, -4.32, 25.18], [0.0, -2.18, 7.12], [-1.89, -1.09, 8.19], [-1.89, -3.28, 8.76], [-1.89, -1.09, 10.44], [-1.89, -9.84, 11.01], [0.0, -2.19, 12.06], [0.0, 0.0, 13.42], [0.0, -2.19, 14.47], [-1.89, -1.09, 15.02], [0.0, -2.19, 16.74], [-1.89, -1.09, 17.3], [-1.89, -3.28, 18.34], [-1.94, -1.09, 19.72], [-1.89, -9.83, 20.79], [-0.0, -2.18, 21.28], [-0.07, -0.06, 23.02], [-0.05, -2.17, 23.64], [-2.01, -1.18, 24.85], [0.0, -8.74, 7.12], [-1.89, -7.65, 8.19], [-1.89, -9.84, 8.76], [-1.89, -7.65, 10.44], [-3.79, -6.56, 11.01], [0.0, -8.74, 12.06], [0.0, -6.56, 13.42], [0.0, -8.74, 14.47], [-1.89, -7.65, 15.02], [0.0, -8.74, 16.74], [-1.89, -7.65, 17.3], [-1.89, -9.84, 18.34], [-1.9, -7.67, 19.72], [-3.75, -6.59, 20.73], [0.02, -8.7, 21.32], [0.01, -6.44, 22.99], [0.04, -8.68, 23.59], [-1.28, -7.49, 25.04], [-3.78, -8.74, 7.12], [-5.68, -7.65, 8.19], [-5.68, -9.84, 8.76], [-5.68, -7.65, 10.44], [-0.0, -6.56, 11.01], [-3.79, -8.74, 12.06], [-3.79, -6.56, 13.42], [-3.79, -8.74, 14.47], [-5.68, -7.65, 15.02], [-3.79, -8.74, 16.74], [-5.68, -7.65, 17.3], [-5.68, -9.84, 18.34], [-5.66, -7.66, 19.7], [0.03, -6.53, 20.75], [-3.81, -8.79, 21.33], [-3.65, -6.66, 23.02], [-3.84, -8.84, 23.56], [-5.6, -7.64, 24.35], [-5.73, -8.88, 37.61], [-1.32, -9.54, 37.14], [-4.22, -6.88, 37.66], [0.04, -7.55, 36.7], [-3.73, -8.45, 35.56], [0.78, -9.1, 34.8], [-1.69, -9.71, 34.78], [-5.35, -7.08, 34.16], [-1.6, -7.97, 32.93], [-4.69, -8.64, 32.28], [0.45, -9.24, 32.29], [-4.53, -0.07, 31.63], [0.51, -7.52, 30.41], [-2.59, -8.18, 29.74], [-5.01, -8.79, 29.78], [-0.53, -9.44, 29.09], [-4.98, -7.09, 27.9], [-0.59, -7.67, 27.21], [-2.96, -8.41, 27.24], [1.38, -9.01, 26.72], [-6.99, -2.32, 37.61], [-2.58, -2.98, 37.14], [-5.48, -0.32, 37.66], [-1.23, -1.0, 36.7], [-5.0, -1.89, 35.56], [-0.49, -2.55, 34.8], [-2.95, -3.15, 34.78], [-6.61, -0.52, 34.16], [-2.86, -1.42, 32.93], [-5.95, -2.09, 32.28], [-0.81, -2.68, 32.29], [-3.9, -3.35, 31.63], [-0.76, -0.96, 30.4], [-3.85, -1.63, 29.74], [-6.27, -2.23, 29.77], [-1.78, -2.88, 29.12], [-6.27, -0.5, 27.89], [-1.81, -1.18, 27.23], [-4.21, -1.81, 27.22], [0.24, -2.43, 26.68], [-6.36, -5.6, 37.61], [-1.95, -6.26, 37.14], [-4.85, -3.6, 37.66], [-0.59, -4.27, 36.7], [-4.37, -5.17, 35.56], [0.15, -5.82, 34.8], [-2.32, -6.43, 34.78], [-5.98, -3.8, 34.16], [-2.23, -4.69, 32.93], [-5.32, -5.36, 32.28], [-0.18, -5.96, 32.29], [-3.27, -6.63, 31.64], [-0.12, -4.24, 30.4], [-3.21, -4.91, 29.77], [-5.64, -5.51, 29.77], [-1.13, -6.17, 29.12], [-5.59, -3.8, 27.88], [-1.13, -4.44, 27.29], [-3.52, -5.11, 27.27], [0.93, -5.72, 26.59]], "largest_force_eV_per_A": 0.053}, "notes_on_the_results": {"warnings": ["The interface has rearranged, moving an atom of F in YOF by 1.2 Å. The work includes that, and another search could end elsewhere."]}, "run_times": ["structure search with the learned potential PET-MAD and D3 (168 atoms): 281 s on 16 vCPUs (AMD EPYC).", "r²SCAN+rVV10 potentials and edges of a bulk crystal in our DFT code (6 atoms): 11 s on 16 vCPUs (AMD EPYC).", "HSE06 band edges of a bulk crystal in our DFT code (6 atoms): 9 s on 16 vCPUs (AMD EPYC).", "r²SCAN+rVV10 relaxation of a slab in our DFT code, 3 runs (60 to 168 atoms): 46 to 813 s each on 16 vCPUs (AMD EPYC, Intel Xeon).", "r²SCAN+rVV10 single point of a slab in our DFT code, 3 runs (60 to 168 atoms): 30 to 251 s each on 16 vCPUs (AMD EPYC, Intel Xeon)."]}